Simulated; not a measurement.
{"material": "P6/mmm TaB₂(0001) on Pnma LaGaO₃(110)", "family": "metals on semiconductors and insulators", "design": {"substrate": "LaGaO3", "film": "TaB2", "fit": 1}, "method": "One abrupt interface between two stoichiometric slabs in vacuum, at 0 K, with the film strained to the substrate. Indices are on the axes of each space group's standard setting. Each crystal was relaxed beforehand in r²SCAN+rVV10 in VASP. The learned potential PET-MAD ranked its faces and endings, and with D3 chose the arrangement, and but for magnetic metals and some other magnets set the film's thinning and inner displacements and each slab's far face, which DFT holds as they are. r²SCAN+rVV10 in our DFT code (PAW, 480 eV, dipole correction) relaxed up to 6 Å on each side of the interface, and the same atoms of each slab alone, for up to three pairs of endings. The values are those of the pair with the highest work of separation less the cost of its two cuts, which is the potential's less what the bare slabs gain in DFT. Band edges are those of the unstrained bulk crystals in HSE06, plus any spin–orbit shift from r²SCAN in VASP, lined up by the atoms' potentials in each slab's middle, and followed to the interface along any field there.", "check_against_measurements": {"summary": "The barriers were compared with published measurements on 249 pairs, whatever face was measured and with a pair's two barriers related by its measured gap, and were 0.45 eV off for electrons and 0.53 for holes (root mean square), with the largest misses on wide gaps. Their differences between two substrates under one metal beat predicting none, though for electrons only narrowly without the gaps of over 5 eV, but those between two metals on one substrate didn't: they were 0.44 eV off against 0.38, though 70% of those measured at 0.2 eV or more had the right sign. The works were compared with those of 62 pairs, mostly from liquid drops on ceramics or glass and then raised by 28% (the median by which the solid metals' calculated surface energies exceed their liquids' measured surface tensions), and were 0.76 J/m² too high on average, most of all on nitrides, SiC and diamond, and their differences were worse than predicting none (1.04 against 0.54 J/m²). The dipole is unchecked. Where two metals' barriers were calculated to differ by 0.65 eV or more, the measured difference was typically a third of that, so a ranking of metals is the calculation's, and may not hold in real contacts. The 25 electron barriers that were calculated at 0.6 eV or less, with 1.5 eV or more for holes, were 0.5 eV too low on average. About a fifth of the library was added after this comparison: most of its magnets, ordered alloys and semimetals, every crystal of over 24 atoms, and those with Pr, Nd or a noble gas. Eleven electron barriers with those metals, seven of them Cr's, were then 0.77 eV off, or 0.43 without Cr on BN, which was 2.2 eV too low. Three more were stopped unfinished.", "properties": {"electron barrier": {"bar": "missed, with an error in a change of substrate of 0.63 eV, against a bar of 0.40 and 1.31 for predicting no change", "least_change_taken_as_resolved": "0.65 eV"}, "hole barrier": {"bar": "missed, with an error in a change of substrate of 0.80 eV, against a bar of 0.40 and 1.71 for predicting no change", "least_change_taken_as_resolved": "0.8 eV"}}, "failed": {"a barrier's change between two metals on one substrate": "an error of 0.44 eV, against a bar of 0.40 and 0.38 for predicting no change", "work of separation": "an error in a change of 1.04 J/m², against a bar of 0.45 and 0.54 for predicting no change"}}, "known_limit": "Against measurements of liquid metals on crystals with a gap, this method's works of separation did worse than predicting no change. They are those of ideal, clean faces, and can be many times the measured ones, above all on diamond, SiC and nitrides.", "warnings": ["Nothing tests how far the two crystals would react in time, or whether this interface could be grown. Other faces, endings or oxygen contents can give very different values."], "caution": "Some of these results are doubtful; see the notes after them.", "substrate": {"formula": "LaGaO3", "space_group": "Pnma", "lattice_lengths_A": [5.491, 7.771, 5.51], "face": "(110)", "cells_in_the_ending": 1, "outer_planes_before_relaxing": "LaO₂, O at 0.3 Å, Ga₂ at 1.2 Å, LaO₃ at 2.2 Å (the cut goes through a plane of La₂O₅, and leaves it partly filled, with LaO₂)", "on_the_relaxed_bare_face": "each element's outermost atom lies at a depth of 0.0 Å for O, 0.0 Å for La and 1.0 Å for Ga", "hse06_gap_eV": 5.5, "r2scan_rvv10_gap_without_spin_orbit_coupling_eV": 4.46, "spin_orbit_coupling_included": true, "bare_ionisation_energy_eV": 7.04, "bare_electron_affinity_eV": 1.53}, "film": {"formula": "TaB2", "space_group": "P6/mmm", "lattice_lengths_A": [3.082, 3.082, 3.31], "face": "(0001)", "cells_in_the_ending": 1, "outer_planes_before_relaxing": "Ta, B₂ at 1.7 Å", "on_the_relaxed_bare_face": "each element's outermost atom lies at a depth of 0.0 Å for Ta and 1.4 Å for B", "note": "The lattice lengths are the unstrained crystal's, and the bare levels the strained film's.", "bare_work_function_eV": 4.91}, "fit": "6 cells of TaB₂(0001) on 1 of LaGaO₃(110), with [1-100] along [001], in 52.4 Å² and 162 atoms; the film is strained by +3.2% and +2.9% in the plane and −1.7% along its normal", "values": {"electron_barrier_eV": 1.93, "hole_barrier_eV": 3.58, "work_of_separation_J_per_m2": 2.51, "shortest_distance_across_A": 1.92, "interface_dipole_eV": 1.45}, "standard_errors": {}, "definitions": {"electron_barrier_eV": "The substrate's conduction edge less the Fermi level.", "hole_barrier_eV": "The Fermi level less the substrate's valence edge.", "work_of_separation_J_per_m2": "The energy to part the interface into two relaxed slabs, with the film still strained.", "shortest_distance_across_A": "The shortest distance between an atom of the substrate and one of the film.", "interface_dipole_eV": "How far joining raises the film's levels against the substrate's, from where a common vacuum level puts them."}, "search": ["the learned potential PET-MAD, with D3's dispersion, relaxed 48 placings of 6 pairs of endings, and has a work of separation of 2.61 J/m² for this one", "LaGaO₃ ends, before relaxing and in one cell of its face, in LaO₂, O at 0.3 Å, Ga₂ at 1.2 Å, LaO₃ at 2.2 Å (the cut goes through a plane of La₂O₅, and leaves it partly filled, with LaO₂)", "TaB₂ ends, before relaxing and in one cell of its face, in Ta, B₂ at 1.7 Å"], "other_endings": ["in the same DFT with LaGaO₃ ending in LaO, O₂ at 0.3 Å, Ga₂ at 1.4 Å, LaO₃ at 2.4 Å (the cut goes through a plane of LaO₃, and leaves it partly filled, with LaO), which ranks 0.15 J/m² behind: electron barrier 1.87 eV, hole barrier 3.64 eV, dipole +1.47 eV and work of separation 2.43 J/m², with a bare ionisation energy of 7.07 eV for LaGaO₃ and Ta–O nearest across (its joined cell's furthest atom, of Ga, moved 2.20 Å; less sure, for a rearranged joined cell and the start of a reaction or of mixing)", "in the same DFT with LaGaO₃ ending in LaO₂, O at 0.4 Å, Ga₂ at 1.2 Å, LaO₃ at 2.2 Å (the cut goes through a plane of La₂O₅, and leaves it partly filled, with LaO₂), which ranks 0.16 J/m² behind: electron barrier 1.83 eV, hole barrier 3.68 eV, dipole +1.62 eV and work of separation 2.39 J/m², with a bare ionisation energy of 6.97 eV for LaGaO₃ and Ta–O nearest across (its joined cell's furthest atom, of Ga, moved 2.82 Å; less sure, for a rearranged joined cell and the start of a reaction or of mixing)"], "bonding": "shortest distance across 1.92 Å (Ta–O, the film's atom first); contacts within 1.17 times their covalent radii and 0.7 Å of both atoms' shortest: Ta–O 13.4 per nm² at 1.92–2.30 Å, Ta–Ga 5.7 per nm² at 2.60–3.04 Å", "structure": {"cell_A": [[5.51, 0.0, 0.0], [0.0, 9.515, 0.0], [0.0, 0.0, 48.0]], "symbols": "O O La O Ga Ga O La O O O O La O Ga Ga O La O O O O La O Ga Ga O La O O O O La O Ga Ga O La O O O O La O Ga Ga O La O O O O La O Ga Ga O La O O O O La O Ga Ga O La O O O O La O Ga Ga O La O O O O La O Ga Ga O La O O B B Ta B B Ta B B Ta B B Ta B B Ta B B Ta B B Ta B B Ta B B Ta B B Ta B B Ta B B Ta B B Ta B B Ta B B Ta B B Ta B B Ta B B Ta B B Ta B B Ta B B Ta B B Ta B B Ta B B Ta", "substrate_atoms": 90, "positions_from_the_learned_potential_A": [[1.87, 9.0, 7.67], [5.1, 1.42, 7.45], [2.83, 1.56, 7.55], [1.74, 3.72, 7.58], [2.76, 4.68, 8.7], [0.24, 0.06, 8.52], [4.14, 5.79, 9.13], [2.73, 7.88, 9.56], [1.26, 1.2, 9.68], [3.32, 3.13, 9.64], [0.29, 8.03, 9.68], [3.96, 0.41, 9.66], [0.16, 3.27, 9.58], [1.48, 5.42, 9.88], [5.45, 6.35, 10.63], [2.82, 1.59, 10.78], [4.01, 7.24, 11.6], [5.48, 9.44, 11.75], [1.57, 2.73, 11.84], [5.13, 4.72, 11.73], [2.39, 0.01, 11.9], [4.3, 2.03, 11.95], [2.72, 4.86, 12.0], [1.24, 6.99, 12.1], [2.76, 7.94, 12.97], [0.0, 3.18, 12.97], [4.28, 8.88, 13.8], [2.78, 1.53, 13.99], [1.23, 4.29, 14.04], [3.14, 6.33, 14.05], [0.38, 1.63, 14.13], [3.99, 3.66, 14.13], [0.03, 6.42, 14.19], [1.52, 8.58, 14.37], [0.0, 0.01, 15.21], [2.76, 4.77, 15.21], [3.99, 0.95, 16.04], [5.48, 3.11, 16.23], [1.52, 5.88, 16.28], [5.13, 7.91, 16.29], [2.37, 3.21, 16.37], [4.28, 5.24, 16.37], [2.73, 8.01, 16.43], [1.23, 0.65, 16.61], [2.76, 1.59, 17.45], [0.0, 6.35, 17.45], [4.28, 2.54, 18.29], [2.78, 4.69, 18.47], [1.23, 7.46, 18.52], [3.14, 9.49, 18.53], [0.38, 4.79, 18.61], [3.99, 6.82, 18.62], [0.03, 0.08, 18.67], [1.52, 2.24, 18.86], [0.0, 3.18, 19.69], [2.76, 7.94, 19.69], [3.99, 4.12, 20.53], [5.48, 6.28, 20.71], [1.52, 9.05, 20.77], [5.13, 1.56, 20.77], [2.37, 6.38, 20.85], [4.28, 8.41, 20.86], [2.73, 1.66, 20.91], [1.23, 3.82, 21.1], [2.76, 4.74, 21.91], [5.5, 0.03, 21.9], [4.25, 5.7, 22.88], [2.77, 7.84, 22.94], [1.2, 1.09, 23.06], [3.21, 3.14, 22.89], [0.34, 7.94, 23.12], [3.92, 0.4, 23.05], [0.12, 3.3, 23.37], [1.56, 5.44, 23.42], [5.5, 6.37, 24.21], [2.81, 1.65, 24.0], [3.84, 7.34, 25.17], [5.42, 9.41, 25.12], [1.78, 2.85, 25.15], [5.2, 4.94, 25.46], [2.25, 0.02, 25.49], [4.38, 2.01, 25.13], [2.84, 5.01, 25.45], [1.14, 7.01, 25.72], [2.66, 8.02, 26.72], [0.22, 6.06, 27.12], [4.39, 9.36, 27.29], [2.91, 1.81, 26.88], [0.76, 2.48, 28.18], [3.46, 4.01, 28.05], [0.72, 8.93, 40.55], [5.32, 1.0, 40.54], [4.4, 8.93, 38.96], [0.72, 8.93, 37.36], [5.32, 1.0, 37.36], [4.4, 8.93, 35.75], [0.73, 8.93, 34.12], [5.32, 1.0, 34.12], [4.4, 8.91, 32.51], [0.71, 8.91, 30.86], [5.3, 0.97, 30.91], [4.36, 8.97, 29.19], [0.72, 2.59, 40.55], [5.32, 4.17, 40.54], [4.4, 2.58, 38.96], [0.72, 2.59, 37.36], [5.32, 4.17, 37.36], [4.4, 2.59, 35.75], [0.73, 2.59, 34.12], [5.32, 4.17, 34.12], [4.4, 2.59, 32.51], [0.74, 2.62, 30.98], [5.32, 4.2, 30.89], [4.49, 2.64, 29.45], [3.48, 1.0, 40.55], [2.56, 2.59, 40.54], [1.64, 1.0, 38.96], [3.48, 1.0, 37.36], [2.56, 2.59, 37.36], [1.64, 1.0, 35.75], [3.48, 1.0, 34.12], [2.56, 2.59, 34.12], [1.65, 0.98, 32.51], [3.49, 0.99, 30.88], [2.56, 2.6, 30.92], [1.58, 1.04, 29.51], [0.72, 5.76, 40.55], [5.32, 7.34, 40.54], [4.4, 5.76, 38.96], [0.72, 5.76, 37.36], [5.32, 7.35, 37.36], [4.4, 5.76, 35.75], [0.73, 5.76, 34.12], [5.32, 7.35, 34.12], [4.4, 5.77, 32.48], [0.72, 5.76, 30.8], [5.31, 7.35, 30.8], [4.33, 5.68, 29.26], [3.48, 4.17, 40.55], [2.56, 5.76, 40.54], [1.64, 4.17, 38.96], [3.48, 4.17, 37.36], [2.56, 5.76, 37.36], [1.64, 4.17, 35.75], [3.48, 4.17, 34.12], [2.56, 5.76, 34.12], [1.64, 4.2, 32.5], [3.46, 4.18, 30.92], [2.56, 5.77, 30.85], [1.69, 4.12, 29.31], [3.48, 7.34, 40.55], [2.56, 8.93, 40.54], [1.64, 7.34, 38.96], [3.48, 7.35, 37.36], [2.56, 8.93, 37.36], [1.64, 7.35, 35.75], [3.48, 7.35, 34.12], [2.56, 8.93, 34.12], [1.64, 7.33, 32.49], [3.49, 7.34, 30.82], [2.58, 8.9, 30.88], [1.69, 7.38, 29.29]], "relaxed_positions_A": [[1.87, 9.0, 7.67], [5.1, 1.42, 7.45], [2.83, 1.56, 7.55], [1.74, 3.72, 7.58], [2.76, 4.68, 8.7], [0.24, 0.06, 8.52], [4.14, 5.79, 9.13], [2.73, 7.88, 9.56], [1.26, 1.2, 9.68], [3.32, 3.13, 9.64], [0.29, 8.03, 9.68], [3.96, 0.41, 9.66], [0.16, 3.27, 9.58], [1.48, 5.42, 9.88], [5.45, 6.35, 10.63], [2.82, 1.59, 10.78], [4.01, 7.24, 11.6], [5.48, 9.44, 11.75], [1.57, 2.73, 11.84], [5.13, 4.72, 11.73], [2.39, 0.01, 11.9], [4.3, 2.03, 11.95], [2.72, 4.86, 12.0], [1.24, 6.99, 12.1], [2.76, 7.94, 12.97], [0.0, 3.18, 12.97], [4.28, 8.88, 13.8], [2.78, 1.53, 13.99], [1.23, 4.29, 14.04], [3.14, 6.33, 14.05], [0.38, 1.63, 14.13], [3.99, 3.66, 14.13], [0.03, 6.42, 14.19], [1.52, 8.58, 14.37], [0.0, 0.01, 15.21], [2.76, 4.77, 15.21], [3.99, 0.95, 16.04], [5.48, 3.11, 16.23], [1.52, 5.88, 16.28], [5.13, 7.91, 16.29], [2.37, 3.21, 16.37], [4.28, 5.24, 16.37], [2.73, 8.01, 16.43], [1.23, 0.65, 16.61], [2.76, 1.59, 17.45], [0.0, 6.35, 17.45], [4.28, 2.54, 18.29], [2.78, 4.69, 18.47], [1.23, 7.46, 18.52], [3.14, 9.49, 18.53], [0.38, 4.79, 18.61], [3.99, 6.82, 18.62], [0.03, 0.08, 18.67], [1.52, 2.24, 18.86], [0.0, 3.18, 19.69], [2.76, 7.94, 19.69], [3.99, 4.12, 20.53], [5.48, 6.28, 20.71], [1.52, 9.05, 20.77], [5.13, 1.56, 20.77], [2.37, 6.38, 20.85], [4.28, 8.41, 20.86], [2.73, 1.66, 20.91], [1.23, 3.82, 21.1], [2.76, 4.74, 21.92], [5.5, 0.03, 21.91], [4.25, 5.7, 22.85], [2.76, 7.85, 22.95], [1.2, 1.09, 23.05], [3.2, 3.13, 22.89], [0.34, 7.94, 23.11], [3.92, 0.41, 23.04], [0.1, 3.3, 23.37], [1.56, 5.44, 23.41], [5.48, 6.38, 24.2], [2.8, 1.64, 24.03], [3.87, 7.35, 25.14], [5.43, 9.41, 25.14], [1.76, 2.86, 25.15], [5.17, 4.93, 25.44], [2.29, 0.01, 25.44], [4.38, 2.01, 25.13], [2.81, 4.99, 25.45], [1.13, 7.0, 25.71], [2.63, 8.0, 26.71], [0.14, 6.06, 27.09], [4.46, 9.42, 27.32], [2.89, 1.81, 26.9], [0.79, 2.49, 28.22], [3.46, 3.97, 28.09], [0.75, 8.92, 40.56], [5.34, 0.99, 40.55], [4.42, 8.92, 38.97], [0.75, 8.92, 37.37], [5.34, 0.99, 37.37], [4.42, 8.92, 35.76], [0.75, 8.92, 34.13], [5.34, 0.99, 34.13], [4.43, 8.92, 32.52], [0.74, 8.89, 30.87], [5.32, 0.94, 30.92], [4.39, 8.97, 29.18], [0.75, 2.58, 40.56], [5.34, 4.16, 40.55], [4.42, 2.58, 38.97], [0.75, 2.58, 37.37], [5.34, 4.17, 37.37], [4.42, 2.58, 35.76], [0.75, 2.58, 34.13], [5.34, 4.17, 34.13], [4.41, 2.58, 32.52], [0.76, 2.61, 31.0], [5.33, 4.21, 30.9], [4.51, 2.63, 29.49], [3.51, 0.99, 40.56], [2.59, 2.58, 40.55], [1.67, 0.99, 38.97], [3.51, 0.99, 37.37], [2.59, 2.58, 37.37], [1.67, 0.99, 35.76], [3.51, 0.99, 34.13], [2.59, 2.58, 34.13], [1.67, 0.98, 32.54], [3.51, 0.98, 30.89], [2.58, 2.58, 30.94], [1.61, 1.03, 29.55], [0.75, 5.75, 40.56], [5.34, 7.33, 40.55], [4.42, 5.75, 38.97], [0.75, 5.75, 37.37], [5.34, 7.34, 37.37], [4.42, 5.75, 35.76], [0.75, 5.75, 34.13], [5.34, 7.34, 34.13], [4.43, 5.76, 32.5], [0.75, 5.78, 30.81], [5.36, 7.34, 30.82], [4.37, 5.69, 29.32], [3.51, 4.16, 40.56], [2.59, 5.75, 40.55], [1.67, 4.16, 38.97], [3.51, 4.17, 37.37], [2.59, 5.75, 37.37], [1.67, 4.17, 35.76], [3.51, 4.17, 34.13], [2.59, 5.75, 34.13], [1.66, 4.18, 32.51], [3.5, 4.18, 30.94], [2.58, 5.79, 30.85], [1.71, 4.1, 29.38], [3.51, 7.34, 40.56], [2.59, 8.92, 40.55], [1.67, 7.33, 38.97], [3.51, 7.34, 37.37], [2.59, 8.92, 37.37], [1.67, 7.34, 35.76], [3.51, 7.34, 34.13], [2.59, 8.92, 34.13], [1.67, 7.33, 32.51], [3.53, 7.33, 30.83], [2.62, 8.89, 30.89], [1.72, 7.4, 29.32]], "largest_force_eV_per_A": 0.043}, "notes_on_the_results": {"warnings": ["LaGaO₃'s bare levels, and so the dipole, are those of its partly filled plane, and may be far from a real surface's. So may the line-up, where the crystals hardly bond.", "The joined cell has rearranged, moving an atom of Ga in LaGaO₃ by 3.0 Å, and another search could end elsewhere.", "The crystals have begun to react or mix, and the values include that. These atoms have lost at least half of their shortest bonds to their own crystal, and are bonded to the other: 1 Ga of LaGaO₃ (from O to Ta) and 2 O of LaGaO₃ (from Ga to Ta)."]}, "run_times": ["structure search with the learned potential PET-MAD and D3 (162 atoms): 551 s on 16 vCPUs (AMD EPYC).", "r²SCAN+rVV10 potentials and edges of a bulk crystal in our DFT code (20 atoms): 6 s on 16 vCPUs (AMD EPYC).", "HSE06 band edges of a bulk crystal in our DFT code (20 atoms): 12 s on 60 vCPUs (AMD EPYC).", "r²SCAN+rVV10 relaxation of a slab in our DFT code, 7 runs (72 to 162 atoms): 29 to 863 s each on 16 vCPUs (AMD EPYC).", "r²SCAN+rVV10 single point of a slab in our DFT code, 7 runs (72 to 162 atoms): 39 to 392 s each on 16 vCPUs (AMD EPYC, Intel Xeon)."]}